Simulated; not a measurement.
{"formula": "K3Os2P3", "space_group": "P2_1/m", "property": "plasma frequency and Fermi velocity", "method": {"name": "r²SCAN", "program": "The DFT code and BoltzTraP2 26.3.1", "known_error": "In our tests on 28 metals, its plasma frequencies missed the measured ones by 13% in the median and were mostly too high, most of all in the magnets Fe and FeSn, at 1.7 and 2.6 times the measured."}, "notes": ["BoltzTraP2 interpolated the bands from 1136 irreducible k-points. The sums over the Fermi surface are at 300 K, without spin–orbit coupling. The plasma frequency is Drude's, unscreened. All electrons are taken to have one mean free path λ, which isn't calculated. Correlations that make electrons heavier are left out."], "values": {"plasma_frequency_eV": 1.58, "rms_fermi_velocity_1e5_m_per_s": 1.86, "resistivity_times_mean_free_path_1e-16_ohm_m2": 41.5, "lowest_plasma_frequency_eV": 0.44, "highest_plasma_frequency_eV": 2.4, "resistivity_times_mean_free_path_along_best_axis_1e-16_ohm_m2": 20.1, "resistivity_times_mean_free_path_along_worst_axis_1e-16_ohm_m2": 301}, "structure": {"cell": {"a": 7.219, "b": 5.711, "c": 9.748, "beta": 109.01}, "sites": [["K", "2e", 0.0372, 0.25, 0.1506], ["K", "2e", 0.3525, 0.25, 0.9387], ["K", "2e", 0.959, 0.25, 0.5886], ["Os", "4f", 0.4862, 0.5002, 0.3507], ["P", "2e", 0.3234, 0.25, 0.4658], ["P", "2e", 0.6638, 0.25, 0.2621], ["P", "2e", 0.716, 0.25, 0.8156]], "relaxed_in": "r²SCAN", "starting_structure": "a guess, made by putting other elements into another crystal's structure, and relaxing or resizing it with learned potentials"}, "ground_state": {"method": "r²SCAN", "program": "dft", "energy_above_hull_meV_per_atom": 0, "magnetic_order": "none"}, "notes_on_the_results": {"notes": ["The plasma frequency is 2.40 eV along b, 1.23 at 3° from c and 0.44 at 3° from the normal to the bc plane, with a root mean square of 1.58. On their own k-mesh, these sums have 0.65 states per eV and atom at the Fermi level.", "The resistivity times λ is 20.1 × 10⁻¹⁶ Ω m² along b, 51.9 at 2° from c and 301 at 2° from the normal to the bc plane, with a harmonic mean of 41.5."]}, "run_times": {"this_property": ["r²SCAN single point with band energies, 7 runs (16 atoms, 120 k-points): from 24 s (bands at 64 k-points) to 64 s (bands at 401 k-points) on 16 vCPUs (Intel Xeon), summing to 4.7 min.", "BoltzTraP2, band interpolation and Boltzmann transport, 4 runs (16 atoms, 4 bands): from 2 s (64 irreducible k-points) to 6 s (1,136 irreducible k-points) on 4 vCPUs (AMD EPYC), summing to 13 s.", "Together these used 76 vCPU-minutes."]}}